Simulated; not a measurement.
{"series": "Ni clusters on Co(0001)", "what_changes": "the number of atoms", "about": "These values are gathered from the members' own records, and the series may have further members that aren't given here. A pair of members is compared in the methods that have both. The methods disagree on it if two put it in opposite orders, each by more than any stated margin, and it's otherwise too close to tell if one is within that margin. Signs are counted likewise. A percentage is null where the mean size is within the margin. Agreement between methods doesn't show that they're right.", "quantities": [{"quantity": "binding of the last atom, against a lone adatom, in eV", "methods_and_checks": ["Slab DFT in our DFT code, on the lowest flat and heaped clusters that a search with learned potentials and DFT found. Each semilocal method relaxed those, and any hybrid's or VASP's values are single points. A positive binding is a gain. One that breaks or much stretches a bond of the slab counts as reacted, and is used only where no other was found, or where most clusters react. A cluster is heaped if an atom sits on top of others, or stands over 1.2 Å above one and clearly further from the slab, so an upright one counts. Any other is called flat, and can be tilted, puckered or even three-dimensional. Either may be a saddle. This method missed our own marks against measurements. In r²SCAN+rVV10, dimers' binding on metals had a median error of 47% (0.09 eV; always guessing the measured median gives 34%), too strong in 6 of 14, with the right sign in 10 of 11 changes over 0.1 eV. Lone atoms' binding, nearly all on metals, had a median error of 26% (0.53 eV; always guessing the measured median gives 15%), too strong in 21 of 26, with the right sign in 48 of 62 changes over 0.1 eV. Whether the flat cluster of six is the lower gave the observed wetting in 50 of 59 pairs, and wrongly said 'wets' in 9 and 'does not wet' in 0, while guessing that metals alone are wetted gets 50. No nitride, silica or passivated face was among these. The search can miss a form's lowest cluster, and the slab, its mesh or a sheet's cell can be too small. A search of twice the effort from another seed, on 25 random pairs whose surface mostly stays intact, ended over 0.1 eV lower for 8 of 129 structures and as much higher for 1 (by at most 1.2 eV, or 11% of that one's binding against free atoms). It found 6 forms that the first hadn't, and missed 3. With a denser mesh (and a metal one layer thicker) or a wider sheet, the binding per atom of 12 clusters of four against free atoms moved by at most 0.09 eV (2%). Heaped less flat moved by at most 0.11 eV (10% of its mean size), but for one case whose new search missed the lowest heap, by 2.0 eV."], "members": [{"member": "2 atoms", "RPBE": 0.28, "r²SCAN+rVV10": 0.37}, {"member": "3 atoms", "RPBE": 0.54, "r²SCAN+rVV10": 0.88}, {"member": "4 atoms", "RPBE": 0.5, "r²SCAN+rVV10": 0.56}, {"member": "5 atoms", "RPBE": 0.69, "r²SCAN+rVV10": 0.85}, {"member": "6 atoms", "RPBE": 0.76, "r²SCAN+rVV10": 0.87}], "agreement": {"margin": 0.05, "r²SCAN+rVV10 against RPBE": {"on_each_member's_sign": {"agree": 5, "disagree": 0}, "on_each_pair's_order": {"agree": 6, "disagree": 0, "too_close_to_tell": 4}, "mean_difference": 0.152, "mean_absolute_difference_as_percent_of_the_mean_size": 27.4, "mean_absolute_difference_in_changes_between_members_as_percent_of_their_mean_size": 54.8}}}, {"quantity": "energy per atom over the bulk metal, in eV", "methods_and_checks": ["Slab DFT in our DFT code, on the lowest flat and heaped clusters that a search with learned potentials and DFT found. Each semilocal method relaxed those, and any hybrid's or VASP's values are single points. A positive binding is a gain. One that breaks or much stretches a bond of the slab counts as reacted, and is used only where no other was found, or where most clusters react. A cluster is heaped if an atom sits on top of others, or stands over 1.2 Å above one and clearly further from the slab, so an upright one counts. Any other is called flat, and can be tilted, puckered or even three-dimensional. Either may be a saddle. This method missed our own marks against measurements. In r²SCAN+rVV10, dimers' binding on metals had a median error of 47% (0.09 eV; always guessing the measured median gives 34%), too strong in 6 of 14, with the right sign in 10 of 11 changes over 0.1 eV. Lone atoms' binding, nearly all on metals, had a median error of 26% (0.53 eV; always guessing the measured median gives 15%), too strong in 21 of 26, with the right sign in 48 of 62 changes over 0.1 eV. Whether the flat cluster of six is the lower gave the observed wetting in 50 of 59 pairs, and wrongly said 'wets' in 9 and 'does not wet' in 0, while guessing that metals alone are wetted gets 50. No nitride, silica or passivated face was among these. The search can miss a form's lowest cluster, and the slab, its mesh or a sheet's cell can be too small. A search of twice the effort from another seed, on 25 random pairs whose surface mostly stays intact, ended over 0.1 eV lower for 8 of 129 structures and as much higher for 1 (by at most 1.2 eV, or 11% of that one's binding against free atoms). It found 6 forms that the first hadn't, and missed 3. With a denser mesh (and a metal one layer thicker) or a wider sheet, the binding per atom of 12 clusters of four against free atoms moved by at most 0.09 eV (2%). Heaped less flat moved by at most 0.11 eV (10% of its mean size), but for one case whose new search missed the lowest heap, by 2.0 eV."], "members": [{"member": "2 atoms", "RPBE": 0.72, "r²SCAN+rVV10": 0.88}, {"member": "3 atoms", "RPBE": 0.58, "r²SCAN+rVV10": 0.65}, {"member": "4 atoms", "RPBE": 0.53, "r²SCAN+rVV10": 0.61}, {"member": "5 atoms", "RPBE": 0.46, "r²SCAN+rVV10": 0.53}, {"member": "6 atoms", "RPBE": 0.4, "r²SCAN+rVV10": 0.48}], "agreement": {"margin": 0.04, "r²SCAN+rVV10 against RPBE": {"on_each_member's_sign": {"agree": 5, "disagree": 0}, "on_each_pair's_order": {"agree": 9, "disagree": 0, "too_close_to_tell": 1}, "mean_difference": 0.092, "mean_absolute_difference_as_percent_of_the_mean_size": 17.1, "mean_absolute_difference_in_changes_between_members_as_percent_of_their_mean_size": 25.0}}}, {"quantity": "heaped less flat, for the whole cluster (positive if flat is lower), in eV", "methods_and_checks": ["Slab DFT in our DFT code, on the lowest flat and heaped clusters that a search with learned potentials and DFT found. Each semilocal method relaxed those, and any hybrid's or VASP's values are single points. A positive binding is a gain. One that breaks or much stretches a bond of the slab counts as reacted, and is used only where no other was found, or where most clusters react. A cluster is heaped if an atom sits on top of others, or stands over 1.2 Å above one and clearly further from the slab, so an upright one counts. Any other is called flat, and can be tilted, puckered or even three-dimensional. Either may be a saddle. This method missed our own marks against measurements. In r²SCAN+rVV10, dimers' binding on metals had a median error of 47% (0.09 eV; always guessing the measured median gives 34%), too strong in 6 of 14, with the right sign in 10 of 11 changes over 0.1 eV. Lone atoms' binding, nearly all on metals, had a median error of 26% (0.53 eV; always guessing the measured median gives 15%), too strong in 21 of 26, with the right sign in 48 of 62 changes over 0.1 eV. Whether the flat cluster of six is the lower gave the observed wetting in 50 of 59 pairs, and wrongly said 'wets' in 9 and 'does not wet' in 0, while guessing that metals alone are wetted gets 50. No nitride, silica or passivated face was among these. The search can miss a form's lowest cluster, and the slab, its mesh or a sheet's cell can be too small. A search of twice the effort from another seed, on 25 random pairs whose surface mostly stays intact, ended over 0.1 eV lower for 8 of 129 structures and as much higher for 1 (by at most 1.2 eV, or 11% of that one's binding against free atoms). It found 6 forms that the first hadn't, and missed 3. With a denser mesh (and a metal one layer thicker) or a wider sheet, the binding per atom of 12 clusters of four against free atoms moved by at most 0.09 eV (2%). Heaped less flat moved by at most 0.11 eV (10% of its mean size), but for one case whose new search missed the lowest heap, by 2.0 eV."], "members": [{"member": "4 atoms", "RPBE": 0.86, "r²SCAN+rVV10": 1.22}, {"member": "5 atoms", "RPBE": 0.85, "r²SCAN+rVV10": 1.07}, {"member": "6 atoms", "RPBE": 1.03, "r²SCAN+rVV10": 1.38}], "agreement": {"margin": 0.05, "r²SCAN+rVV10 against RPBE": {"on_each_member's_sign": {"agree": 3, "disagree": 0}, "on_each_pair's_order": {"agree": 2, "disagree": 0, "too_close_to_tell": 1}, "mean_difference": 0.31, "mean_absolute_difference_as_percent_of_the_mean_size": 33.9, "mean_absolute_difference_in_changes_between_members_as_percent_of_their_mean_size": 77.8}}}]}